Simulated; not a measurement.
{"formula": "MgPdSi", "space_group": "P2_1/c", "property": "Bader charges", "method": {"name": "r²SCAN, with Bader's analysis of the density", "program": "our DFT code", "known_error": "In our tests on over 100 crystals, our DFT code's and VASP's mean charges of an element differed by 0.01 e in the median, and by about 0.3 e at most, in perchlorates, where our DFT code's match a calculation with all the electrons."}, "notes": ["A Bader charge is not an oxidation state: in a salt it's usually smaller, and in an alloy it also counts how the atoms share the space.", "Our own script averages the atoms' charges, and gives any maximum of the density on a bond between two like atoms of a non-metal or metalloid to those atoms.", "Electrons between the atoms, as in an electride, count as an atom's unless the density has a maximum there."], "structure": {"cell": {"a": 5.57, "b": 5.237, "c": 7.414, "beta": 114.52}, "sites": [["Mg", "4e", 0.2052, 0.1156, 0.3838], ["Pd", "4e", 0.3882, 0.6055, 0.299], ["Si", "4e", 0.1926, 0.6135, 0.5294]], "relaxed_in": "r²SCAN", "starting_structure": "a guess, made by putting other elements into another crystal's structure, and relaxing or resizing it with learned potentials"}, "values": {"mean_charges_e": {"Mg": 1.62, "Pd": -1.39, "Si": -0.23}, "mean_basin_volumes_Å3": {"Mg": 6.2, "Pd": 24.5, "Si": 18.5}}, "ground_state": {"method": "r²SCAN", "program": "our DFT code", "energy_above_hull_meV_per_atom": 17, "magnetic_order": "none"}, "run_times": {"this_property": ["Our DFT code, r²SCAN single point with Bader charges (12 atoms, 480 k-points): 17 s on 16 vCPUs (AMD EPYC)."]}}